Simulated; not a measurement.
{"series": "O replaced by 2 X (7.2 per nm²), on bare amorphous Al₂O₃", "what_changes": "the halogen X", "about": "These values are gathered from the members' own records, and the series may have further members that aren't given here. A pair of members is compared in the methods that have both. The methods disagree on it if two put it in opposite orders, each by more than any stated margin, and it's otherwise too close to tell if one is within that margin. Signs are counted likewise. A percentage is null where the mean size is within the margin. Agreement between methods doesn't show that they're right.", "quantities": [{"quantity": "the mean energy of O(surface) + 2 HX(g) → 2 X(surface) + H₂O(g), in eV", "methods_and_checks": ["r²SCAN+rVV10, on the lowest structures that a search on learned potentials and DFT's relaxations found. A mean or a change counts from the starting surface. RPBE, rev-vdW-DF2 and HSE06 are single points on the r²SCAN+rVV10 structures and lattice, and of those only rev-vdW-DF2 has dispersion. The cell keeps the untreated lattice, so a modified layer can be strained. Energies have no zero-point, thermal or spin–orbit terms, and none is a barrier. These values haven't been checked against measurements."], "members": [{"member": "F", "note": "Back bonds broken in the cell, besides those of the atoms that were exchanged: 5. Added atoms that lie beneath a neighbour: 2. Atoms other than H, N, O, S and halogens that lie over 1.2 Å from the starting places that they best match: 5 Al (up to 3.5 Å). New bonds among the surface's own atoms: 7 Al–O. Its own record lists a doubt.", "r²SCAN+rVV10": -2.03, "RPBE": -1.52, "rev-vdW-DF2": -1.8, "HSE06": -1.78}, {"member": "Cl", "note": "Back bonds broken in the cell, besides those of the atoms that were exchanged: 7. Added atoms that lie beneath a neighbour: 4. Atoms other than H, N, O, S and halogens that lie over 1.2 Å from the starting places that they best match: 8 Al (up to 7.4 Å; 2 lifted by over 1.5 Å, and at most 5.6). With so many moved, another matching of the atoms could give far fewer broken and new bonds. New bonds among the surface's own atoms: 9 Al–O.", "r²SCAN+rVV10": -0.62, "RPBE": -0.38, "rev-vdW-DF2": -0.59, "HSE06": -0.48}], "agreement": {"margin": 0.03, "all methods": {"on_each_member's_sign": {"agree": 2, "disagree": 0}, "on_each_pair's_order": {"agree": 1, "disagree": 0}}, "RPBE against r²SCAN+rVV10": {"on_each_member's_sign": {"agree": 2, "disagree": 0}, "on_each_pair's_order": {"agree": 1, "disagree": 0}, "mean_difference": 0.375, "mean_absolute_difference_as_percent_of_the_mean_size": 28.3, "mean_absolute_difference_in_changes_between_members_as_percent_of_their_mean_size": 19.1}, "rev-vdW-DF2 against r²SCAN+rVV10": {"on_each_member's_sign": {"agree": 2, "disagree": 0}, "on_each_pair's_order": {"agree": 1, "disagree": 0}, "mean_difference": 0.13, "mean_absolute_difference_as_percent_of_the_mean_size": 9.8, "mean_absolute_difference_in_changes_between_members_as_percent_of_their_mean_size": 14.2}, "HSE06 against r²SCAN+rVV10": {"on_each_member's_sign": {"agree": 2, "disagree": 0}, "on_each_pair's_order": {"agree": 1, "disagree": 0}, "mean_difference": 0.195, "mean_absolute_difference_as_percent_of_the_mean_size": 14.7, "mean_absolute_difference_in_changes_between_members_as_percent_of_their_mean_size": 7.8}}}, {"quantity": "the rise of the vacuum level over the slab's inside, in eV", "methods_and_checks": ["r²SCAN+rVV10, on the lowest structures that a search on learned potentials and DFT's relaxations found. A mean or a change counts from the starting surface. RPBE, rev-vdW-DF2 and HSE06 are single points on the r²SCAN+rVV10 structures and lattice, and of those only rev-vdW-DF2 has dispersion. The cell keeps the untreated lattice, so a modified layer can be strained. Energies have no zero-point, thermal or spin–orbit terms, and none is a barrier. These values haven't been checked against measurements. A rebuilt layer's shift of levels depends on the structure that its search ended in, which all the methods share. In 76 such layers a second search moved it by a mean 22% (0.24 eV) in r²SCAN+rVV10, and by up to 2 eV, with a change of sign. It moved 78 plain overlayers' shifts by a mean 4%, and seven of those by 0.05 to 0.5 eV."], "members": [{"member": "F", "note": "Its own record lists a doubt.", "r²SCAN+rVV10": 1.05, "RPBE": 1.05, "rev-vdW-DF2": 1.02, "HSE06": 1.11}, {"member": "Cl", "r²SCAN+rVV10": 1.84, "RPBE": 1.83, "rev-vdW-DF2": 1.72, "HSE06": 1.87}], "agreement": {"margin": 0.03, "all methods": {"on_each_member's_sign": {"agree": 2, "disagree": 0}, "on_each_pair's_order": {"agree": 1, "disagree": 0}}, "RPBE against r²SCAN+rVV10": {"on_each_member's_sign": {"agree": 2, "disagree": 0}, "on_each_pair's_order": {"agree": 1, "disagree": 0}, "mean_difference": -0.005, "mean_absolute_difference_as_percent_of_the_mean_size": 0.3, "mean_absolute_difference_in_changes_between_members_as_percent_of_their_mean_size": 1.3}, "rev-vdW-DF2 against r²SCAN+rVV10": {"on_each_member's_sign": {"agree": 2, "disagree": 0}, "on_each_pair's_order": {"agree": 1, "disagree": 0}, "mean_difference": -0.075, "mean_absolute_difference_as_percent_of_the_mean_size": 5.2, "mean_absolute_difference_in_changes_between_members_as_percent_of_their_mean_size": 11.4}, "HSE06 against r²SCAN+rVV10": {"on_each_member's_sign": {"agree": 2, "disagree": 0}, "on_each_pair's_order": {"agree": 1, "disagree": 0}, "mean_difference": 0.045, "mean_absolute_difference_as_percent_of_the_mean_size": 3.1, "mean_absolute_difference_in_changes_between_members_as_percent_of_their_mean_size": 3.8}}}, {"quantity": "the energy to take off AlX₃(g), in eV", "methods_and_checks": ["r²SCAN+rVV10. Each value is one local removal from the lowest structure that a search found, with ligands from within 5 Å. What stays behind was only relaxed, so a value is an upper bound, and can jump by several eV between members with the atom that was within reach and how well its hole heals. All the methods share those structures, so their agreement doesn't make such a jump a trend in etching. None has been checked against a measurement. RPBE, rev-vdW-DF2 and HSE06 are single points on the r²SCAN+rVV10 structures and lattice, and of those only rev-vdW-DF2 has dispersion. The cell keeps the untreated lattice, so a modified layer can be strained. Energies have no zero-point, thermal or spin–orbit terms, and none is a barrier."], "members": [{"member": "F", "note": "Bonds cut: 2 Al–O and 3 Al–F. It had 2 of its 3 ligands, and took 1 from other atoms. With the rest in its lowest known form it would be 3.43 eV in r²SCAN+rVV10. Its own record lists a doubt.", "r²SCAN+rVV10": 5.47, "RPBE": 3.49, "rev-vdW-DF2": 4.79, "HSE06": 4.61}, {"member": "Cl", "note": "Bonds cut: 2 Al–Cl. It had 3 of its 3 ligands already.", "r²SCAN+rVV10": 1.0, "RPBE": 0.27, "rev-vdW-DF2": 0.89, "HSE06": 0.61}], "agreement": {"margin": 0.03, "all methods": {"on_each_member's_sign": {"agree": 2, "disagree": 0}, "on_each_pair's_order": {"agree": 1, "disagree": 0}}, "RPBE against r²SCAN+rVV10": {"on_each_member's_sign": {"agree": 2, "disagree": 0}, "on_each_pair's_order": {"agree": 1, "disagree": 0}, "mean_difference": -1.35, "mean_absolute_difference_as_percent_of_the_mean_size": 41.9, "mean_absolute_difference_in_changes_between_members_as_percent_of_their_mean_size": 28.0}, "rev-vdW-DF2 against r²SCAN+rVV10": {"on_each_member's_sign": {"agree": 2, "disagree": 0}, "on_each_pair's_order": {"agree": 1, "disagree": 0}, "mean_difference": -0.395, "mean_absolute_difference_as_percent_of_the_mean_size": 12.2, "mean_absolute_difference_in_changes_between_members_as_percent_of_their_mean_size": 12.8}, "HSE06 against r²SCAN+rVV10": {"on_each_member's_sign": {"agree": 2, "disagree": 0}, "on_each_pair's_order": {"agree": 1, "disagree": 0}, "mean_difference": -0.625, "mean_absolute_difference_as_percent_of_the_mean_size": 19.3, "mean_absolute_difference_in_changes_between_members_as_percent_of_their_mean_size": 10.5}}}]}